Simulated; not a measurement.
{"property": "local vibrational modes of a defect", "host": "α-quartz SiO₂", "formula": "SiO2", "defect": "Al on a site of Si paired with an interstitial Cu", "symbol": "Al_Si–Cu_i", "charge": "0", "space_group_of_the_host": "P3_221", "series": ["Local modes of Al on a site of Si paired with another defect, in α-quartz SiO₂", "Local modes of Al_Si–Cu_i in α-quartz SiO₂, by charge", "Local modes of Al_Si–Cu_i(0) across hosts"], "method": "Every value is calculated by DFT, and not measured, in the plane-wave PAW program VASP 6.6.1, and is in the meta-GGA r²SCAN unless it's under another method's name. The cell has 72 sites, on the lattice of r²SCAN in our DFT code, with one mean-value k-point, a cutoff of 500 eV and the PAW files Al, Cu_GW, O_GW_new and Si. Each run began with a rough one in PBEsol. The form and spin that it starts from were the lowest at this charge in HSE06, in a search of many sites, shapes and spins in our DFT code, on an earlier build, in which this charge is stable for some Fermi levels. That leaves out states whose carrier spreads into the host's bands. Such a search misses a lower form in about 4% of cases. r²SCAN relaxed that start, and moved the light atom (Al#1) by ±0.02 Å along three axes. The other force constants began as the perfect supercell's in r²SCAN, with guessed springs for new bonds. Those that a local mode needs were then calculated, by further moves along it, until at least 95% of it lay along calculated moves. That analysis is by our own code. To compare methods, the screened hybrid HSE06 and the GGAs PBEsol and RPBE were each set to relax the defect in that cell, and to move it there along the highest of those modes, up to three (only the highest of a degenerate set), allowing for a small change in their shape. All keep that one lattice. Each method's own would change its values. There is no dispersion term, spin–orbit coupling, temperature or zero-point expansion of the lattice.", "lab_check": "For modes of heavier atoms, r²SCAN passed a check against 45 measured lines in semiconductors, with none in an oxide. It found no mode for one. Its harmonic values of the rest were 2.0% off on average and 9% at worst, and its changes between defects in one host were 8% off, with the right sign in 269 of the 270 that were over 3%. HSE06 was about 2% off, and PBEsol and RPBE 3 to 4% too low. Over both H and heavier atoms, 45 isotope shifts were 4.6% off. Most of the measured lines were read in abstracts, reviews and tables, and no mode in a gap of the host's bands was among them.", "known_error": "In 95 defects in oxides, nitrides and other crystals with wide gaps, a cell of about twice this size changed local modes by 0.5% on average and 2.6% at most, but for one that relaxed otherwise. A 2×2×2 k-mesh changed those of about 120 defects by 0.2% on average and 3% at most. Harder PAW files at 950 eV changed 115 defects' modes by 0.5% on average and 7% at most. Moving every atom changed three defects' by at most 0.2%. A mode near a band's edge can count as local in one cell and not in another, and one can be missed if it's weakly localised, above all in a gap, or if it lies mostly on a displaced neighbour. Under 1,000 cm⁻¹ HSE06's values, which come from its forces, are now and then rough. ", "definitions": "A local mode here lies outside the perfect crystal's phonon bands (over 1% above their top, or in a gap and 2.5% clear of them), and has at least 30% of its kinetic energy on the light atoms and their neighbours. The defect's other atoms may have modes of their own, which are given apart, and only where they were calculated and lie over 2% above the bands. The point group is that of the atoms within about 3 Å of the defect, to 0.05 Å. Modes that it makes degenerate are given as one, at their mean, since the cell's shape and its k-points can split them, and can lower the point group too. Wavenumbers are harmonic unless they're called anharmonic, and are for each element's commonest isotope. Whether a mode shows in infrared absorption or Raman scattering isn't calculated. A light atom's force constants and own wavenumbers are with every other atom held, along its three principal axes, and aren't lines of a spectrum. Its quartiles are those of the wavenumbers among which its kinetic energy along that axis is shared once all atoms move. Inside the host's bands these are rough, since they rest mostly on the perfect crystal's force constants, and are no sharp lines. A small v is a vacancy.", "structure_in_r²SCAN": {"shape": "One Al lies on a 4-fold site of Si, with 4 O at 1.70 to 1.78 Å. One Cu lies between the sites, with 4 O at 1.94 to 2.42 Å. Those two atoms are 2.66 Å apart.", "point_group": "C1", "atoms_Å": {"Al#1": "0.000 0.000 0.000", "O#2": "1.554 0.178 0.666", "O#3": "-0.684 1.414 -0.667", "O#4": "-1.123 -0.740 1.150", "O#5": "0.013 -1.272 -1.252", "Cu#6": "-1.615 -2.051 -0.534", "Si#7": "0.901 -2.454 -1.896", "Si#8": "-2.567 -0.493 1.797"}, "largest_force_left_eV/Å": 0.01}, "electrons_in_r²SCAN": {"net_spin_μB": 0, "least_gap_within_one_spin_at_the_k_point_eV": 3.71, "energies_of_other_net_spins_above_it_unrelaxed_eV": {"2 μB": 4.12}}, "top_of_the_host's_phonon_bands_in_r²SCAN": "1226 cm⁻¹, from the force constants of a perfect cell of 144 sites. Those lack the long-range field of the longest longitudinal optical waves, which may lie higher, or in a gap. Without that field a gap among the optical bands can also close, and a mode in it then isn't listed.", "local_modes": [{"r²SCAN_wavenumber_cm⁻¹": 999, "degeneracy": 1, "lies": "in the gap between the host's phonon bands, from 861 to 1062 cm⁻¹", "motion": "It's mostly a motion of other atoms, with under a tenth of its kinetic energy on Al#1.", "shares_of_its_kinetic_energy": {"O#5": 0.47, "Si#7": 0.2, "O#4": 0.14, "Si#8": 0.07}, "moves_for_a_longest_of_1": {"Al#1": "-0.04 0.06 0.11", "O#3": "0.03 -0.01 0.06", "O#4": "0.50 0.01 -0.24", "O#5": "0.44 -0.75 -0.49", "Si#7": "-0.25 0.37 0.20", "Si#8": "-0.26 0.02 0.12"}, "changes_of_bonds_with_those_moves": {"Al#1–O#4": -0.55, "Al#1–O#5": 1.0}, "isotopes_in_r²SCAN": [{"change": "¹⁸O in place of ¹⁶O at O#5", "wavenumber_cm⁻¹": 966, "shift_cm⁻¹": -32.3}], "by_method_cm⁻¹": {"r²SCAN": 999, "HSE06": 1015, "PBEsol": 971, "RPBE": 957}, "methods'_range_as_%_of_their_mean": 5.9}], "light_atoms_in_r²SCAN": [{"atom": "Al#1", "neighbours_Å": {"O#2": 1.7, "O#3": 1.707, "O#4": 1.77, "O#5": 1.784}, "principal_axes": [{"axis": "-0.83 0.31 -0.46", "force_constant_eV/Å²": 40.0, "own_wavenumber_cm⁻¹": 635, "quartiles_cm⁻¹": [310, 600, 770]}, {"axis": "0.40 0.91 -0.12", "force_constant_eV/Å²": 30.5, "own_wavenumber_cm⁻¹": 554, "quartiles_cm⁻¹": [250, 530, 700]}, {"axis": "0.38 -0.29 -0.88", "force_constant_eV/Å²": 21.3, "own_wavenumber_cm⁻¹": 463, "quartiles_cm⁻¹": [250, 390, 580]}]}], "bonds_by_method_Å": {"mean from Al#1 to O#2 and O#3": {"r²SCAN": 1.704, "HSE06": 1.7, "PBEsol": 1.711, "RPBE": 1.717}}, "host_crystal": {"primitive_cell_Å": ["4.9192 0.0000 0.0000", "-2.4596 4.2602 0.0000", "0.0000 0.0000 5.4160"], "supercell_matrices": {"72 sites": [[-1, -2, -1], [1, 2, -1], [2, 0, -1]]}}, "run_times": ["r²SCAN relaxation, force constants and local modes, in VASP, in the small cell (73 atoms): 2,806 s on 16 vCPUs (Intel Xeon).", "HSE06 relaxation and displacements, in VASP, in the small cell (73 atoms): 2,662 s on 16 vCPUs (AMD EPYC).", "PBEsol relaxation and displacements, in VASP, in the small cell (73 atoms): 238 s on 16 vCPUs (AMD EPYC).", "RPBE relaxation and displacements, in VASP, in the small cell (73 atoms): 398 s on 16 vCPUs (AMD EPYC).", "r²SCAN single point at another spin, in VASP, in the small cell (73 atoms): 131 s on 16 vCPUs (AMD EPYC)."]}